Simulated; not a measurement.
{"material": "Pnma YCuS₂(001) on R3m InSe(0001)", "family": "junctions of semiconductors and insulators", "design": {"substrate": "InSe R3m", "film": "YCuS2", "fit": 1}, "method": "One abrupt interface between two stoichiometric slabs in vacuum, at 0 K, with the film strained to the substrate. Indices are on the axes of each space group's standard setting. Each crystal was relaxed beforehand in r²SCAN+rVV10 in VASP. The learned potential PET-MAD ranked its faces and endings, and with D3 chose the arrangement, and but for magnetic metals and some other magnets set the film's thinning and inner displacements and each slab's far face, which DFT holds as they are. r²SCAN+rVV10 in our DFT code (PAW, 480 eV, dipole correction) relaxed up to 6 Å on each side of the interface, and the same atoms of each slab alone, for up to three pairs of endings. The values are those of the pair with the highest work of separation less the cost of its two cuts, which is the potential's less what the bare slabs gain in DFT. Band edges are those of the unstrained bulk crystals in HSE06, plus any spin–orbit shift from r²SCAN in VASP, lined up by the atoms' potentials in each slab's middle, and followed to the interface along any field there.", "check_against_measurements": {"summary": "The valence offsets were compared with published measurements on 103 pairs, whatever face was measured, and the conduction offsets on 40, many of them derived from measured gaps. They were 0.91 and 0.93 eV off (root mean square). Half of the valence offsets were within 0.38 eV, but 19 missed by over 1 eV, and the worst by 3.9 eV. Sorted afterwards, those with a face that is said to be made neutral by a partly filled plane, or with a warning of a field, did no better than predicting no change, and those with a gap of over 6 eV were about 1.2 eV off. The work and the dipole are unchecked. About a fifth of the library was added after this comparison: most of its magnets, ordered alloys and semimetals, every crystal of over 24 atoms, and those with Pr, Nd or a noble gas.", "properties": {"valence offset": {"bar": "missed, with a mean error in a change of 0.92 eV, against a bar of 0.35 and 1.76 for predicting no change", "least_change_taken_as_resolved": "0.95 eV"}, "conduction offset": {"bar": "missed, with a mean error in a change of 0.70 eV, against a bar of 0.35 and 1.42 for predicting no change", "least_change_taken_as_resolved": "0.95 eV"}}}, "known_limit": "Our DFT code often warns that a k-mesh, which is shifted off Γ, lacks the crystal's symmetry. For 107 bulk crystals with that warning, the HSE06 gaps were within 0.1 eV of VASP's. Its effect on the slabs is untested.", "warnings": ["Nothing tests how far the two crystals would react in time, or whether this interface could be grown. Other faces, endings or oxygen contents can give very different values."], "caution": "Some of these results are doubtful; see the notes after them.", "substrate": {"formula": "InSe", "space_group": "R3m", "lattice_lengths_A": [4.022, 4.022, 25.297], "face": "(0001)", "cells_in_the_ending": 1, "outer_planes_before_relaxing": "Se, In at 1.3 Å", "on_the_relaxed_bare_face": "each element's outermost atom lies at a depth of 0.0 Å for Se and 1.3 Å for In", "hse06_gap_eV": 1.12, "r2scan_rvv10_gap_without_spin_orbit_coupling_eV": 0.8, "spin_orbit_coupling_included": true, "bare_ionisation_energy_eV": 5.68, "bare_electron_affinity_eV": 4.55}, "film": {"formula": "YCuS2", "space_group": "Pnma", "lattice_lengths_A": [13.398, 3.93, 6.229], "face": "(001)", "cells_in_the_ending": 1, "outer_planes_before_relaxing": "Cu, S₂ at 0.8 Å, Y₂ at 2.3 Å (the cut goes through a plane of S₄, and leaves it partly filled, with S₂)", "on_the_relaxed_bare_face": "each element's outermost atom lies at a depth of 0.0 Å for Cu, 0.3 Å for S and 1.8 Å for Y", "note": "The lattice lengths are the unstrained crystal's, and the bare levels the strained film's.", "hse06_gap_eV": 2.65, "r2scan_rvv10_gap_without_spin_orbit_coupling_eV": 1.89, "spin_orbit_coupling_included": true, "bare_ionisation_energy_eV": 6.22, "bare_electron_affinity_eV": 3.57}, "fit": "1 cell of YCuS₂(001) on 4 of InSe(0001), with [010] along [1-210], in 56.0 Å² and 96 atoms; the film is strained by +4.0% and +2.3% in the plane and −2.8% along its normal", "values": {"valence_offset_eV": -0.21, "conduction_offset_eV": 1.32, "work_of_separation_J_per_m2": 0.28, "shortest_distance_across_A": 2.45, "interface_dipole_eV": 0.34, "alignment": "straddling (type I), with the lower conduction edge in InSe and the higher valence edge in InSe"}, "standard_errors": {}, "definitions": {"valence_offset_eV": "The film's valence edge less the substrate's.", "conduction_offset_eV": "The film's conduction edge less the substrate's.", "work_of_separation_J_per_m2": "The energy to part the interface into two relaxed slabs, with the film still strained.", "shortest_distance_across_A": "The shortest distance between an atom of the substrate and one of the film.", "interface_dipole_eV": "How far joining raises the film's levels against the substrate's, from where a common vacuum level puts them."}, "search": ["the learned potential PET-MAD, with D3's dispersion, relaxed 32 placings, and has a work of separation of 0.31 J/m² for this one", "InSe ends, before relaxing and in one cell of its face, in Se, In at 1.3 Å", "YCuS₂ ends, before relaxing and in one cell of its face, in Cu, S₂ at 0.8 Å, Y₂ at 2.3 Å (the cut goes through a plane of S₄, and leaves it partly filled, with S₂)"], "other_endings": [], "bonding": "shortest distance across 2.45 Å (Cu–Se, the film's atom first); contacts within 1.17 times their covalent radii and 0.7 Å of both atoms' shortest: Cu–Se 1.8 per nm² at 2.45 Å", "structure": {"cell_A": [[4.022, 0.0, 0.0], [0.0, 13.933, 0.0], [0.0, 0.0, 57.6]], "symbols": "Se In In Se Se In In Se Se In In Se Se In In Se Se In In Se Se In In Se Se In In Se Se In In Se Se In In Se Se In In Se Se In In Se Se In In Se Cu S S Y Y Cu S S S S Cu Y Y Cu S S S S Cu Y Y Cu S S S S Cu Y Y Cu S S S S Cu Y Y Cu S S S S Cu Y Y S S Cu", "substrate_atoms": 48, "positions_from_the_learned_potential_A": [[2.02, 3.49, 6.96], [0.0, 2.33, 8.23], [4.02, 2.32, 11.02], [4.02, 0.0, 12.29], [4.02, 2.32, 15.4], [2.01, 1.16, 16.67], [2.01, 1.16, 19.46], [4.02, 2.32, 20.73], [2.01, 1.16, 23.83], [0.0, 0.0, 25.1], [2.01, 3.48, 27.91], [2.01, 1.16, 29.19], [0.0, 6.97, 6.96], [2.02, 5.81, 8.23], [2.01, 5.81, 11.02], [2.01, 3.48, 12.29], [2.01, 5.81, 15.4], [0.0, 4.64, 16.67], [4.02, 4.64, 19.46], [2.01, 5.81, 20.73], [4.02, 4.64, 23.83], [2.01, 3.49, 25.11], [4.02, 6.86, 27.86], [4.02, 4.61, 29.2], [2.02, 10.46, 6.96], [0.0, 9.29, 8.23], [4.02, 9.29, 11.02], [4.02, 6.97, 12.29], [4.02, 9.29, 15.4], [2.01, 8.13, 16.67], [2.01, 8.13, 19.46], [4.02, 9.29, 20.73], [2.01, 8.13, 23.83], [4.02, 6.96, 25.08], [2.01, 10.52, 27.88], [2.01, 8.12, 29.04], [0.0, 0.01, 6.96], [2.02, 12.78, 8.23], [2.01, 12.77, 11.02], [2.01, 10.45, 12.29], [2.01, 12.77, 15.4], [0.0, 11.61, 16.67], [4.02, 11.61, 19.46], [2.01, 12.77, 20.73], [4.02, 11.61, 23.83], [2.01, 10.45, 25.09], [0.0, 0.01, 27.91], [0.0, 11.62, 29.21], [2.01, 1.04, 50.64], [4.02, 2.15, 50.28], [2.0, 12.79, 50.34], [2.0, 3.19, 48.66], [4.01, 13.52, 48.86], [4.01, 9.11, 47.59], [4.02, 4.39, 47.35], [2.01, 1.02, 47.22], [2.01, 8.04, 47.24], [4.02, 11.33, 47.19], [4.01, 2.23, 46.46], [4.01, 6.67, 45.78], [2.01, 10.43, 45.64], [2.0, 0.95, 44.91], [2.0, 5.75, 44.25], [4.02, 9.04, 44.23], [4.02, 2.07, 44.15], [2.0, 12.72, 44.14], [2.0, 7.91, 43.44], [2.01, 3.45, 42.73], [4.01, 13.64, 42.63], [4.02, 9.17, 41.92], [4.02, 4.37, 41.22], [2.01, 1.08, 41.21], [2.01, 8.05, 41.13], [4.02, 11.33, 41.11], [4.02, 2.21, 40.41], [4.02, 6.68, 39.71], [2.01, 10.41, 39.6], [2.0, 0.94, 38.89], [2.0, 5.75, 38.19], [4.02, 9.04, 38.18], [4.02, 2.07, 38.1], [2.0, 12.72, 38.08], [1.98, 7.92, 37.43], [2.01, 3.46, 36.69], [4.02, 13.63, 36.54], [4.01, 9.24, 35.87], [4.02, 4.36, 35.16], [2.0, 1.08, 35.08], [2.01, 8.01, 35.13], [4.02, 11.37, 34.93], [4.01, 2.15, 34.74], [4.02, 6.6, 33.51], [2.01, 10.14, 33.62], [2.01, 5.78, 32.08], [4.02, 9.05, 32.1], [2.0, 7.94, 31.47]], "relaxed_positions_A": [[2.02, 3.49, 6.96], [0.0, 2.33, 8.23], [4.02, 2.32, 11.02], [4.02, 0.0, 12.29], [4.02, 2.32, 15.4], [2.01, 1.16, 16.67], [2.01, 1.16, 19.46], [4.02, 2.32, 20.73], [2.01, 1.16, 23.83], [0.0, 0.0, 25.1], [2.01, 3.49, 27.9], [2.01, 1.16, 29.17], [0.0, 6.97, 6.96], [2.02, 5.81, 8.23], [2.01, 5.81, 11.02], [2.01, 3.48, 12.29], [2.01, 5.81, 15.4], [0.0, 4.64, 16.67], [4.02, 4.64, 19.46], [2.01, 5.81, 20.73], [4.02, 4.64, 23.83], [2.01, 3.49, 25.11], [4.02, 6.87, 27.86], [4.02, 4.61, 29.19], [2.02, 10.46, 6.96], [0.0, 9.29, 8.23], [4.02, 9.29, 11.02], [4.02, 6.97, 12.29], [4.02, 9.29, 15.4], [2.01, 8.13, 16.67], [2.01, 8.13, 19.46], [4.02, 9.29, 20.73], [2.01, 8.13, 23.83], [4.02, 6.96, 25.09], [2.01, 10.51, 27.87], [2.01, 8.13, 29.05], [0.0, 0.01, 6.96], [2.02, 12.78, 8.23], [2.01, 12.77, 11.02], [2.01, 10.45, 12.29], [2.01, 12.77, 15.4], [0.0, 11.61, 16.67], [4.02, 11.61, 19.46], [2.01, 12.77, 20.73], [4.02, 11.61, 23.83], [2.01, 10.46, 25.09], [0.0, 0.02, 27.89], [-0.0, 11.62, 29.18], [2.0, 1.04, 50.65], [4.01, 2.15, 50.29], [2.0, 12.78, 50.34], [2.0, 3.19, 48.67], [4.01, 13.51, 48.86], [4.01, 9.11, 47.6], [4.01, 4.39, 47.35], [2.0, 1.02, 47.23], [2.0, 8.04, 47.25], [4.01, 11.32, 47.19], [4.01, 2.23, 46.47], [4.01, 6.67, 45.78], [2.0, 10.43, 45.65], [2.0, 0.95, 44.92], [2.0, 5.75, 44.25], [4.01, 9.04, 44.24], [4.01, 2.07, 44.16], [2.0, 12.72, 44.14], [2.0, 7.91, 43.45], [2.0, 3.45, 42.73], [4.01, 13.64, 42.63], [4.01, 9.17, 41.92], [4.02, 4.36, 41.22], [2.0, 1.08, 41.21], [2.0, 8.05, 41.13], [4.02, 11.33, 41.12], [4.01, 2.21, 40.42], [4.01, 6.67, 39.71], [2.01, 10.41, 39.61], [2.0, 0.94, 38.89], [2.0, 5.75, 38.2], [4.01, 9.04, 38.18], [4.01, 2.07, 38.1], [2.0, 12.72, 38.09], [1.99, 7.92, 37.44], [2.0, 3.47, 36.68], [4.01, 13.64, 36.56], [4.01, 9.22, 35.89], [4.01, 4.37, 35.15], [2.0, 1.09, 35.06], [2.01, 7.99, 35.13], [4.02, 11.35, 34.97], [4.01, 2.14, 34.75], [4.02, 6.59, 33.51], [2.01, 10.14, 33.66], [2.01, 5.79, 32.05], [4.02, 9.07, 32.09], [2.0, 7.97, 31.49]], "largest_force_eV_per_A": 0.065}, "notes_on_the_results": {"warnings": ["In the slab of YCuS₂, the elements' potentials have shifted from the bulk's by amounts that differ by 0.33 eV, and their mean places its edges.", "YCuS₂'s bare levels, and so the dipole, are those of its partly filled plane, and may be far from a real surface's. So may the line-up, where the crystals hardly bond."]}, "run_times": ["structure search with the learned potential PET-MAD and D3 (96 atoms): 139 s on 16 vCPUs (AMD EPYC).", "r²SCAN+rVV10 potentials and edges of a bulk crystal in our DFT code, 2 runs (4 to 16 atoms): 5 to 8 s each on 16 vCPUs (AMD EPYC, Intel Xeon).", "HSE06 band edges of a bulk crystal in our DFT code, 2 runs (4 to 16 atoms): 10 to 13 s each on 16 vCPUs (AMD EPYC).", "r²SCAN+rVV10 relaxation of a slab in our DFT code, 3 runs (48 to 96 atoms): 48 to 159 s each on 16 vCPUs (Intel Xeon).", "r²SCAN+rVV10 single point of a slab in our DFT code, 3 runs (48 to 96 atoms): 49 to 191 s each on 16 vCPUs (Intel Xeon)."]}